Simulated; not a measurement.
{"material": "R-3 ZnPtF₆(01-12) on P6₃mc GaN(10-10)", "family": "junctions of semiconductors and insulators", "design": {"substrate": "GaN", "film": "ZnPtF6", "fit": 1}, "method": "One abrupt interface between two stoichiometric slabs in vacuum, at 0 K, with the film strained to the substrate. Indices are on the axes of each space group's standard setting. Each crystal was relaxed beforehand in r²SCAN+rVV10 in VASP. The learned potential PET-MAD ranked its faces and endings, and with D3 chose the arrangement, and but for magnetic metals and some other magnets set the film's thinning and inner displacements and each slab's far face, which DFT holds as they are. r²SCAN+rVV10 in our DFT code (PAW, 480 eV, dipole correction) relaxed up to 6 Å on each side of the interface, and the same atoms of each slab alone, for up to three pairs of endings. The values are those of the pair with the highest work of separation less the cost of its two cuts, which is the potential's less what the bare slabs gain in DFT. Band edges are those of the unstrained bulk crystals in HSE06, plus any spin–orbit shift from r²SCAN in VASP, lined up by the atoms' potentials in each slab's middle, and followed to the interface along any field there.", "check_against_measurements": {"summary": "The valence offsets were compared with published measurements on 103 pairs, whatever face was measured, and the conduction offsets on 40, many of them derived from measured gaps. They were 0.91 and 0.93 eV off (root mean square). Half of the valence offsets were within 0.38 eV, but 19 missed by over 1 eV, and the worst by 3.9 eV. Sorted afterwards, those with a face that is said to be made neutral by a partly filled plane, or with a warning of a field, did no better than predicting no change, and those with a gap of over 6 eV were about 1.2 eV off. The work and the dipole are unchecked. About a fifth of the library was added after this comparison: most of its magnets, ordered alloys and semimetals, every crystal of over 24 atoms, and those with Pr, Nd or a noble gas.", "properties": {"valence offset": {"bar": "missed, with a mean error in a change of 0.92 eV, against a bar of 0.35 and 1.76 for predicting no change", "least_change_taken_as_resolved": "0.95 eV"}, "conduction offset": {"bar": "missed, with a mean error in a change of 0.70 eV, against a bar of 0.35 and 1.42 for predicting no change", "least_change_taken_as_resolved": "0.95 eV"}}}, "known_limit": "Our DFT code often warns that a k-mesh, which is shifted off Γ, lacks the crystal's symmetry. For 107 bulk crystals with that warning, the HSE06 gaps were within 0.1 eV of VASP's. Its effect on the slabs is untested.", "warnings": ["Nothing tests how far the two crystals would react in time, or whether this interface could be grown. Other faces, endings or oxygen contents can give very different values."], "caution": "Some of these results are doubtful; see the notes after them.", "substrate": {"formula": "GaN", "space_group": "P6_3mc", "lattice_lengths_A": [3.182, 3.182, 5.183], "face": "(10-10)", "cells_in_the_ending": 1, "outer_planes_before_relaxing": "GaN, GaN at 0.9 Å, GaN at 2.8 Å", "on_the_relaxed_bare_face": "each element's outermost atom lies at a depth of 0.0 Å for N and 0.2 Å for Ga", "hse06_gap_eV": 3.2, "r2scan_rvv10_gap_without_spin_orbit_coupling_eV": 2.32, "spin_orbit_coupling_included": true, "bare_ionisation_energy_eV": 6.54, "bare_electron_affinity_eV": 3.34}, "film": {"formula": "ZnPtF6", "space_group": "R-3", "lattice_lengths_A": [4.885, 4.885, 13.763], "face": "(01-12)", "cells_in_the_ending": 1, "outer_planes_before_relaxing": "F, F₂ at 1.2 Å, ZnPt at 1.8 Å, F₂ at 2.4 Å (the cut goes through a plane of F₂, and leaves it partly filled, with F)", "on_the_relaxed_bare_face": "each element's outermost atom lies at a depth of 0.0 Å for F, 1.7 Å for Pt and 1.9 Å for Zn", "note": "The lattice lengths are the unstrained crystal's, and the bare levels the strained film's.", "hse06_gap_eV": 4.27, "r2scan_rvv10_gap_without_spin_orbit_coupling_eV": 2.73, "spin_orbit_coupling_included": true, "bare_ionisation_energy_eV": 10.27, "bare_electron_affinity_eV": 6.0}, "fit": "2 cells of ZnPtF₆(01-12) on 3 of GaN(10-10), with [01-1-1] along [0001], in 49.5 Å² and 164 atoms; the film is strained by −2.3% and −3.8% in the plane and +1.9% along its normal", "values": {"valence_offset_eV": -1.82, "conduction_offset_eV": -0.75, "work_of_separation_J_per_m2": 0.94, "shortest_distance_across_A": 1.94, "interface_dipole_eV": 1.91, "alignment": "staggered (type II), with the lower conduction edge in ZnPtF₆ and the higher valence edge in GaN"}, "standard_errors": {}, "definitions": {"valence_offset_eV": "The film's valence edge less the substrate's.", "conduction_offset_eV": "The film's conduction edge less the substrate's.", "work_of_separation_J_per_m2": "The energy to part the interface into two relaxed slabs, with the film still strained.", "shortest_distance_across_A": "The shortest distance between an atom of the substrate and one of the film.", "interface_dipole_eV": "How far joining raises the film's levels against the substrate's, from where a common vacuum level puts them."}, "search": ["the learned potential PET-MAD, with D3's dispersion, relaxed 32 placings, and has a work of separation of 1.07 J/m² for this one", "GaN ends, before relaxing and in one cell of its face, in GaN, GaN at 0.9 Å, GaN at 2.8 Å", "ZnPtF₆ ends, before relaxing and in one cell of its face, in F, F₂ at 1.2 Å, ZnPt at 1.8 Å, F₂ at 2.4 Å (the cut goes through a plane of F₂, and leaves it partly filled, with F)"], "other_endings": [], "bonding": "shortest distance across 1.94 Å (F–Ga, the film's atom first); contacts within 1.17 times their covalent radii and 0.7 Å of both atoms' shortest: F–Ga 4.0 per nm² at 1.94–2.05 Å, Zn–N 2.0 per nm² at 2.01 Å", "structure": {"cell_A": [[0.0, 5.183, 0.0], [-9.547, 0.0, 0.0], [0.0, 0.0, 50.4]], "symbols": "Ga N Ga N Ga N Ga N Ga N Ga N Ga N Ga N Ga N Ga N Ga N Ga N Ga N Ga N Ga N Ga N Ga N Ga N Ga N Ga N Ga N Ga N Ga N Ga N Ga N Ga N Ga N Ga N Ga N Ga N Ga N Ga N Ga N Ga N Ga N Ga N Ga N Ga N Ga N Ga N Ga N Ga N F F F Zn Pt F F F F F F Zn Pt F F F F F F Zn Pt F F F F F F Zn Pt F F F F F F Zn Pt F F F F F F Zn Pt F F F F F F Zn Pt F F F F F F Zn Pt F F F F F F Zn Pt F F F F F F Zn Pt F F F", "substrate_atoms": 84, "positions_from_the_learned_potential_A": [[-3.18, 5.01, 6.8], [-3.18, 3.22, 6.53], [-4.77, 2.61, 7.34], [-4.77, 0.66, 7.41], [-4.77, 5.16, 9.31], [-4.77, 3.22, 9.26], [-6.36, 2.61, 10.16], [-6.37, 0.65, 10.17], [-3.18, 5.18, 12.01], [-3.18, 3.23, 12.01], [-4.77, 2.59, 12.93], [-4.77, 0.64, 12.93], [-4.77, 5.18, 14.77], [-4.77, 3.23, 14.77], [-6.36, 2.59, 15.69], [-6.36, 0.64, 15.69], [-3.18, 5.18, 17.52], [-3.18, 3.23, 17.52], [-4.77, 2.59, 18.44], [-4.77, 0.64, 18.44], [-4.77, 0.01, 20.3], [-4.77, 3.24, 20.26], [-6.37, 2.59, 21.14], [-6.36, 0.65, 21.16], [-3.18, 0.03, 23.14], [-3.18, 3.27, 23.01], [-4.78, 2.47, 23.65], [-4.79, 0.67, 23.91], [-0.0, 5.01, 6.8], [-9.55, 3.22, 6.53], [-1.59, 2.61, 7.34], [-1.59, 0.66, 7.41], [-1.59, 5.16, 9.31], [-1.59, 3.22, 9.26], [-3.18, 2.61, 10.16], [-3.18, 0.65, 10.17], [-0.0, 5.18, 12.01], [-0.0, 3.23, 12.01], [-1.59, 2.59, 12.93], [-1.59, 0.64, 12.93], [-1.59, 5.18, 14.77], [-1.59, 3.23, 14.77], [-3.18, 2.59, 15.69], [-3.18, 0.64, 15.69], [-0.0, 5.18, 17.52], [-0.0, 3.23, 17.52], [-1.59, 2.59, 18.44], [-1.59, 0.64, 18.44], [-1.59, 0.02, 20.31], [-1.58, 3.24, 20.27], [-3.17, 2.59, 21.16], [-3.18, 0.64, 21.19], [-0.01, 0.04, 23.13], [-0.0, 3.27, 23.08], [-1.61, 2.51, 23.84], [-1.59, 0.67, 23.92], [-6.37, 5.01, 6.8], [-6.36, 3.22, 6.53], [-7.95, 2.61, 7.34], [-7.96, 0.66, 7.41], [-7.96, 5.16, 9.31], [-7.96, 3.22, 9.26], [-9.55, 2.61, 10.16], [-0.0, 0.65, 10.17], [-6.36, 5.18, 12.01], [-6.36, 3.23, 12.01], [-7.96, 2.59, 12.93], [-7.96, 0.64, 12.93], [-7.96, 5.18, 14.77], [-7.96, 3.23, 14.77], [-9.55, 2.59, 15.69], [-9.55, 0.64, 15.69], [-6.36, 5.18, 17.52], [-6.36, 3.23, 17.52], [-7.96, 2.59, 18.44], [-7.96, 0.64, 18.44], [-7.96, 0.02, 20.3], [-7.97, 3.24, 20.27], [-0.0, 2.59, 21.21], [-0.01, 0.64, 21.19], [-6.36, 0.03, 23.08], [-6.35, 3.27, 22.97], [-7.92, 2.52, 23.79], [-7.95, 0.69, 23.82], [-8.37, 0.4, 43.87], [-6.03, 4.93, 42.78], [-6.82, 2.35, 42.81], [-5.33, 3.32, 41.96], [-7.62, 0.69, 42.16], [-8.38, 4.2, 41.54], [-9.21, 1.63, 41.57], [-6.84, 1.02, 40.35], [-6.05, 3.61, 40.15], [-8.41, 2.95, 39.06], [-9.25, 0.34, 39.04], [-7.6, 1.26, 38.46], [-5.23, 3.86, 38.4], [-5.97, 2.18, 37.8], [-6.8, 4.77, 37.77], [-9.26, 4.1, 36.63], [-8.36, 1.49, 36.53], [-6.04, 0.82, 35.39], [-6.88, 3.41, 35.37], [-5.23, 4.32, 34.75], [-7.62, 1.73, 34.75], [-8.36, 0.04, 34.12], [-9.19, 2.64, 34.1], [-6.87, 1.96, 32.96], [-5.97, 4.54, 32.86], [-8.42, 3.87, 31.72], [-9.26, 1.27, 31.7], [-7.61, 2.18, 31.11], [-5.24, 4.78, 31.09], [-6.0, 3.11, 30.42], [-6.82, 0.51, 30.41], [-9.19, 5.03, 29.32], [-8.37, 2.45, 29.13], [-6.07, 1.89, 27.81], [-6.9, 4.49, 27.89], [-5.16, 0.18, 27.53], [-7.72, 2.81, 27.34], [-8.55, 1.16, 26.7], [-9.33, 3.75, 26.75], [-7.12, 3.17, 25.5], [-3.6, 0.4, 43.87], [-1.26, 4.93, 42.78], [-2.05, 2.35, 42.81], [-0.55, 3.32, 41.96], [-2.84, 0.69, 42.16], [-3.61, 4.2, 41.54], [-4.44, 1.63, 41.57], [-2.07, 1.02, 40.35], [-1.27, 3.61, 40.15], [-3.64, 2.95, 39.06], [-4.48, 0.34, 39.04], [-2.82, 1.26, 38.46], [-0.45, 3.86, 38.4], [-1.19, 2.18, 37.8], [-2.03, 4.77, 37.77], [-4.48, 4.1, 36.63], [-3.59, 1.49, 36.53], [-1.26, 0.82, 35.39], [-2.1, 3.41, 35.37], [-0.46, 4.32, 34.75], [-2.84, 1.73, 34.75], [-3.58, 0.04, 34.12], [-4.42, 2.64, 34.1], [-2.09, 1.96, 32.96], [-1.2, 4.54, 32.86], [-3.65, 3.87, 31.72], [-4.49, 1.27, 31.7], [-2.85, 2.18, 31.11], [-0.46, 4.78, 31.09], [-1.24, 3.12, 30.43], [-2.05, 0.52, 30.42], [-4.45, 5.03, 29.3], [-3.68, 2.42, 29.04], [-1.3, 1.92, 27.96], [-2.19, 4.51, 27.97], [-0.47, 0.2, 27.61], [-2.9, 2.82, 27.32], [-3.66, 1.15, 26.64], [-4.49, 3.74, 26.61], [-2.05, 3.29, 25.58]], "relaxed_positions_A": [[-3.18, 5.01, 6.8], [-3.18, 3.22, 6.53], [-4.77, 2.61, 7.34], [-4.77, 0.66, 7.41], [-4.77, 5.16, 9.31], [-4.77, 3.22, 9.26], [-6.36, 2.61, 10.16], [-6.37, 0.65, 10.17], [-3.18, 5.18, 12.01], [-3.18, 3.23, 12.01], [-4.77, 2.59, 12.93], [-4.77, 0.64, 12.93], [-4.77, 5.18, 14.77], [-4.77, 3.23, 14.77], [-6.36, 2.59, 15.69], [-6.36, 0.64, 15.69], [-3.18, 5.18, 17.52], [-3.18, 3.23, 17.52], [-4.77, 2.59, 18.44], [-4.77, 0.64, 18.44], [-4.77, -0.0, 20.28], [-4.76, 3.23, 20.26], [-6.37, 2.57, 21.09], [-6.36, 0.63, 21.17], [-3.19, -0.01, 23.2], [-3.22, 3.23, 23.05], [-4.82, 2.47, 23.69], [-4.88, 0.63, 24.08], [-0.0, 5.01, 6.8], [-9.55, 3.22, 6.53], [-1.59, 2.61, 7.34], [-1.59, 0.66, 7.41], [-1.59, 5.16, 9.31], [-1.59, 3.22, 9.26], [-3.18, 2.61, 10.16], [-3.18, 0.65, 10.17], [0.0, 5.18, 12.01], [0.0, 3.23, 12.01], [-1.59, 2.59, 12.93], [-1.59, 0.64, 12.93], [-1.59, 5.18, 14.77], [-1.59, 3.23, 14.77], [-3.18, 2.59, 15.69], [-3.18, 0.64, 15.69], [0.0, 5.18, 17.52], [0.0, 3.23, 17.52], [-1.59, 2.59, 18.44], [-1.59, 0.64, 18.44], [-1.61, 0.01, 20.31], [-1.61, 3.23, 20.29], [-3.19, 2.57, 21.17], [-3.22, 0.63, 21.27], [-0.03, 0.01, 23.14], [-0.02, 3.24, 23.06], [-1.6, 2.46, 23.8], [-1.6, 0.63, 23.98], [-6.37, 5.01, 6.8], [-6.36, 3.22, 6.53], [-7.95, 2.61, 7.34], [-7.96, 0.66, 7.41], [-7.96, 5.16, 9.31], [-7.96, 3.22, 9.26], [-9.55, 2.61, 10.16], [-0.0, 0.65, 10.17], [-6.36, 5.18, 12.01], [-6.36, 3.23, 12.01], [-7.96, 2.59, 12.93], [-7.96, 0.64, 12.93], [-7.96, 5.18, 14.77], [-7.96, 3.23, 14.77], [-9.55, 2.59, 15.69], [-9.55, 0.64, 15.69], [-6.36, 5.18, 17.52], [-6.36, 3.23, 17.52], [-7.96, 2.59, 18.44], [-7.96, 0.64, 18.44], [-7.98, 0.01, 20.29], [-7.98, 3.23, 20.27], [-0.02, 2.57, 21.18], [-0.02, 0.63, 21.2], [-6.42, -0.01, 23.04], [-6.35, 3.24, 22.91], [-7.94, 2.45, 23.68], [-7.96, 0.63, 23.87], [-8.34, 0.61, 43.61], [-6.0, 5.15, 42.52], [-6.79, 2.57, 42.55], [-5.3, 3.53, 41.7], [-7.58, 0.91, 41.9], [-8.35, 4.42, 41.28], [-9.18, 1.85, 41.31], [-6.81, 1.24, 40.1], [-6.02, 3.83, 39.9], [-8.38, 3.17, 38.8], [-9.22, 0.56, 38.79], [-7.56, 1.48, 38.2], [-5.2, 4.07, 38.15], [-5.94, 2.39, 37.54], [-6.77, 4.99, 37.52], [-9.22, 4.31, 36.38], [-8.33, 1.7, 36.28], [-6.0, 1.04, 35.14], [-6.85, 3.62, 35.12], [-5.2, 4.53, 34.49], [-7.59, 1.94, 34.49], [-8.32, 0.26, 33.87], [-9.16, 2.86, 33.84], [-6.84, 2.18, 32.7], [-5.94, 4.75, 32.6], [-8.39, 4.09, 31.46], [-9.23, 1.49, 31.44], [-7.55, 2.4, 30.85], [-5.19, 5.0, 30.8], [-5.95, 3.33, 30.16], [-6.79, 0.72, 30.15], [-9.17, 5.27, 29.1], [-8.22, 2.71, 28.93], [-5.94, 1.86, 27.36], [-6.55, 4.59, 27.41], [-5.29, 0.38, 26.04], [-7.53, 2.94, 27.13], [-8.51, 1.33, 26.63], [-9.14, 3.93, 26.65], [-6.94, 3.17, 25.31], [-3.57, 0.61, 43.61], [-1.23, 5.15, 42.52], [-2.02, 2.57, 42.55], [-0.52, 3.53, 41.7], [-2.81, 0.91, 41.9], [-3.58, 4.42, 41.28], [-4.4, 1.85, 41.31], [-2.04, 1.24, 40.1], [-1.24, 3.83, 39.9], [-3.61, 3.17, 38.8], [-4.44, 0.56, 38.79], [-2.79, 1.48, 38.2], [-0.42, 4.07, 38.15], [-1.16, 2.39, 37.54], [-2.0, 4.99, 37.52], [-4.45, 4.31, 36.38], [-3.55, 1.7, 36.28], [-1.23, 1.04, 35.14], [-2.07, 3.62, 35.12], [-0.42, 4.53, 34.49], [-2.81, 1.94, 34.49], [-3.55, 0.26, 33.87], [-4.38, 2.86, 33.84], [-2.06, 2.18, 32.7], [-1.17, 4.75, 32.6], [-3.62, 4.09, 31.46], [-4.46, 1.49, 31.44], [-2.85, 2.41, 30.81], [-0.43, 5.0, 30.85], [-1.19, 3.33, 30.22], [-2.02, 0.72, 30.21], [-4.45, 5.25, 29.06], [-3.68, 2.63, 28.89], [-1.27, 2.05, 27.93], [-2.12, 4.61, 27.83], [-0.48, 0.34, 27.35], [-2.82, 2.92, 27.19], [-3.46, 1.22, 26.51], [-4.33, 3.74, 26.22], [-1.81, 3.29, 25.54]], "largest_force_eV_per_A": 0.059}, "notes_on_the_results": {"warnings": ["ZnPtF₆'s bare levels, and so the dipole, are those of its partly filled plane, and may be far from a real surface's. So may the line-up, where the crystals hardly bond."]}, "run_times": ["structure search with the learned potential PET-MAD and D3 (164 atoms): 329 s on 16 vCPUs (AMD EPYC).", "r²SCAN+rVV10 potentials and edges of a bulk crystal in our DFT code, 2 runs (4 to 8 atoms): 6 to 7 s each on 16 vCPUs (AMD EPYC, Intel Xeon).", "HSE06 band edges of a bulk crystal in our DFT code, 2 runs (4 to 8 atoms): 9 to 16 s each on 16 vCPUs (Intel Xeon).", "r²SCAN+rVV10 relaxation of a slab in our DFT code, 3 runs (80 to 164 atoms): 96 to 2,688 s each on 16 vCPUs (Intel Xeon).", "r²SCAN+rVV10 single point of a slab in our DFT code, 3 runs (80 to 164 atoms): 31 to 235 s each on 16 vCPUs (Intel Xeon)."]}